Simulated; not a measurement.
{"material": "R-3m PdCoO₂(0001) on P-4m2 Si₃Ge(210) [diamond structure (310)]", "family": "metals on semiconductors and insulators", "design": {"substrate": "Si3Ge", "film": "PdCoO2", "fit": 1}, "method": "One abrupt interface between two stoichiometric slabs in vacuum, at 0 K, with the film strained to the substrate. Indices are on the axes of each space group's standard setting. Each crystal was relaxed beforehand in r²SCAN+rVV10 in VASP. The learned potential PET-MAD ranked its faces and endings, and with D3 chose the arrangement, and but for magnetic metals and some other magnets set the film's thinning and inner displacements and each slab's far face, which DFT holds as they are. r²SCAN+rVV10 in our DFT code (PAW, 480 eV, dipole correction) relaxed up to 6 Å on each side of the interface, and the same atoms of each slab alone, for up to three pairs of endings. The values are those of the pair with the highest work of separation less the cost of its two cuts, which is the potential's less what the bare slabs gain in DFT. Band edges are those of the unstrained bulk crystals in HSE06, plus any spin–orbit shift from r²SCAN in VASP, lined up by the atoms' potentials in each slab's middle, and followed to the interface along any field there.", "check_against_measurements": {"summary": "The barriers were compared with published measurements on 249 pairs, whatever face was measured and with a pair's two barriers related by its measured gap, and were 0.45 eV off for electrons and 0.53 for holes (root mean square), with the largest misses on wide gaps. Their differences between two substrates under one metal beat predicting none, though for electrons only narrowly without the gaps of over 5 eV, but those between two metals on one substrate didn't: they were 0.44 eV off against 0.38, though 70% of those measured at 0.2 eV or more had the right sign. The works were compared with those of 62 pairs, mostly from liquid drops on ceramics or glass and then raised by 28% (the median by which the solid metals' calculated surface energies exceed their liquids' measured surface tensions), and were 0.76 J/m² too high on average, most of all on nitrides, SiC and diamond, and their differences were worse than predicting none (1.04 against 0.54 J/m²). The dipole is unchecked. Where two metals' barriers were calculated to differ by 0.65 eV or more, the measured difference was typically a third of that, so a ranking of metals is the calculation's, and may not hold in real contacts. The 25 electron barriers that were calculated at 0.6 eV or less, with 1.5 eV or more for holes, were 0.5 eV too low on average. About a fifth of the library was added after this comparison: most of its magnets, ordered alloys and semimetals, every crystal of over 24 atoms, and those with Pr, Nd or a noble gas. Eleven electron barriers with those metals, seven of them Cr's, were then 0.77 eV off, or 0.43 without Cr on BN, which was 2.2 eV too low. Three more were stopped unfinished.", "properties": {"electron barrier": {"bar": "missed, with an error in a change of substrate of 0.63 eV, against a bar of 0.40 and 1.31 for predicting no change", "least_change_taken_as_resolved": "0.65 eV"}, "hole barrier": {"bar": "missed, with an error in a change of substrate of 0.80 eV, against a bar of 0.40 and 1.71 for predicting no change", "least_change_taken_as_resolved": "0.8 eV"}}, "failed": {"a barrier's change between two metals on one substrate": "an error of 0.44 eV, against a bar of 0.40 and 0.38 for predicting no change", "work of separation": "an error in a change of 1.04 J/m², against a bar of 0.45 and 0.54 for predicting no change"}}, "known_limit": "Against measurements of liquid metals on crystals with a gap, this method's works of separation did worse than predicting no change. They are those of ideal, clean faces, and can be many times the measured ones, above all on diamond, SiC and nitrides.", "warnings": ["Under this face, Si₃Ge's ordered cell has planes with unlike shares of Si and Ge, where a random alloy's are alike. So its bare levels and the values belong to this ordering and ending, and needn't be the alloy's.", "Si₃Ge is a small ordered cell, which stands for a crystal whose mixed atoms are usually disordered. Its gap and band edges may differ from a random one's by a few tenths of an eV.", "Nothing tests how far the two crystals would react in time, or whether this interface could be grown. Other faces, endings or oxygen contents can give very different values."], "caution": "Some of these results are doubtful; see the notes after them.", "substrate": {"formula": "Si3Ge", "space_group": "P-4m2", "lattice_lengths_A": [3.868, 3.868, 5.496], "face": "(210)", "cells_in_the_ending": 1, "outer_planes_before_relaxing": "Si, SiGe at 0.9 Å, Si₂ at 1.7 Å, SiGe at 2.6 Å (the cut goes through a plane of Si₂, and leaves it partly filled, with Si)", "on_the_relaxed_bare_face": "each element's outermost atom lies at a depth of 0.0 Å for Si and 0.6 Å for Ge", "hse06_gap_eV": 0.82, "r2scan_rvv10_gap_without_spin_orbit_coupling_eV": 0.47, "spin_orbit_coupling_included": true, "bare_ionisation_energy_eV": 5.09, "bare_electron_affinity_eV": 4.27}, "film": {"formula": "PdCoO2", "space_group": "R-3m", "lattice_lengths_A": [2.817, 2.817, 17.74], "face": "(0001)", "cells_in_the_ending": 1, "outer_planes_before_relaxing": "Pd, O at 2.0 Å, Co at 3.0 Å", "on_the_relaxed_bare_face": "each element's outermost atom lies at a depth of 0.0 Å for Pd, 2.1 Å for O and 3.0 Å for Co", "note": "The lattice lengths are the unstrained crystal's, and the bare levels the strained film's.", "bare_work_function_eV": 4.54}, "fit": "14 cells of PdCoO₂(0001) on 2 of Si₃Ge(210), with [2-1-10] along [001], in 95.1 Å² and 228 atoms; the film is strained by +3.9% and −4.9% in the plane and +0.5% along its normal", "values": {"electron_barrier_eV": 0.45, "hole_barrier_eV": 0.37, "work_of_separation_J_per_m2": 4.14, "shortest_distance_across_A": 2.2, "interface_dipole_eV": -0.18}, "standard_errors": {}, "definitions": {"electron_barrier_eV": "The substrate's conduction edge less the Fermi level.", "hole_barrier_eV": "The Fermi level less the substrate's valence edge.", "work_of_separation_J_per_m2": "The energy to part the interface into two relaxed slabs, with the film still strained.", "shortest_distance_across_A": "The shortest distance between an atom of the substrate and one of the film.", "interface_dipole_eV": "How far joining raises the film's levels against the substrate's, from where a common vacuum level puts them."}, "search": ["the learned potential PET-MAD, with D3's dispersion, relaxed 64 placings of 2 pairs of endings, and has a work of separation of 4.05 J/m² for this one", "Si₃Ge ends, before relaxing and in one cell of its face, in Si, SiGe at 0.9 Å, Si₂ at 1.7 Å, SiGe at 2.6 Å (the cut goes through a plane of Si₂, and leaves it partly filled, with Si)", "PdCoO₂ ends, before relaxing and in one cell of its face, in Pd, O at 2.0 Å, Co at 3.0 Å", "Si₃Ge's indices are on its ordered cell's axes, and its (210) is the (310) face of its parent diamond structure", "the far face of Si₃Ge, away from the interface, is capped with hydrogen, which the count of atoms includes"], "other_endings": ["in the same DFT with PdCoO₂ ending in O, Co at 1.0 Å, O at 1.9 Å, which ranks 0.95 J/m² behind: electron barrier 0.20 eV, hole barrier 0.62 eV, dipole +3.42 eV and work of separation 3.21 J/m², with a bare work function of 7.89 eV for PdCoO₂ and O–Si nearest across (its joined cell's furthest atom, of Si, moved 1.15 Å; less sure, for charge in r²SCAN's own bands and a rearranged bare slab)"], "bonding": "shortest distance across 2.20 Å (Pd–Si, the film's atom first); contacts within 1.17 times their covalent radii and 0.7 Å of both atoms' shortest: Pd–Si 21.0 per nm² at 2.20–2.50 Å, Pd–Ge 6.3 per nm² at 2.32–2.55 Å", "structure": {"cell_A": [[5.496, 0.0, 0.0], [0.0, 17.299, 0.0], [0.0, 0.0, 48.0]], "symbols": "Si Ge Si Si Si Ge Si Si Si Ge Si Si Si Ge Si Si Si Ge Si Si Si Ge Si Si Si Ge Si Si Si Ge Si Si Si Ge Si Si Si Ge Si Si Si Ge Si Si Si Ge Si Si Si Ge Si Si H H H H H H Si Ge Si Si Si Ge Si Si Si Ge Si Si Si Ge Si Si Si Ge Si Si Si Ge Si Si Si Ge Si Si Si Ge Si Si Si Ge Si Si Si Ge Si Si Si Ge Si Si Si Ge Si Si Si Ge Si Si H H H H H H O Co O Pd O Co O Pd O Co O Pd O Co O Pd O Co O Pd O Co O Pd O Co O Pd O Co O Pd O Co O Pd O Co O Pd O Co O Pd O Co O Pd O Co O Pd O Co O Pd O Co O Pd O Co O Pd O Co O Pd O Co O Pd O Co O Pd O Co O Pd O Co O Pd O Co O Pd O Co O Pd O Co O Pd O Co O Pd O Co O Pd O Co O Pd O Co O Pd", "substrate_atoms": 116, "positions_from_the_learned_potential_A": [[2.99, 4.6, 7.99], [0.11, 1.83, 8.84], [1.39, 6.06, 8.88], [2.69, 7.75, 9.81], [4.09, 3.45, 9.72], [5.5, 5.16, 10.6], [1.4, 0.88, 10.6], [2.75, 2.6, 11.46], [4.1, 6.9, 11.48], [5.49, 0.0, 12.33], [1.41, 4.33, 12.33], [2.75, 6.05, 13.21], [4.08, 1.73, 13.19], [0.0, 3.46, 14.06], [1.4, 7.78, 14.06], [2.75, 0.86, 14.92], [4.09, 5.19, 14.92], [0.0, 6.92, 15.79], [1.4, 2.59, 15.79], [2.75, 4.32, 16.65], [4.09, 0.0, 16.65], [0.0, 1.73, 17.52], [1.4, 6.05, 17.52], [2.75, 7.78, 18.38], [4.09, 3.46, 18.38], [0.0, 5.19, 19.25], [1.4, 0.86, 19.25], [2.75, 2.59, 20.11], [4.09, 6.92, 20.11], [0.0, 0.0, 20.98], [1.4, 4.32, 20.98], [2.75, 6.05, 21.84], [4.09, 1.73, 21.84], [0.0, 3.46, 22.71], [1.4, 7.78, 22.71], [2.75, 0.86, 23.57], [4.09, 5.19, 23.57], [0.0, 6.92, 24.44], [1.4, 2.59, 24.44], [2.71, 4.38, 25.32], [4.08, 17.3, 25.3], [5.43, 1.77, 26.14], [1.36, 6.1, 26.27], [2.83, 7.75, 27.16], [4.08, 3.55, 27.04], [5.43, 5.28, 28.1], [1.31, 0.81, 27.83], [2.61, 2.58, 28.62], [3.79, 6.83, 29.19], [0.04, 16.82, 29.4], [1.39, 4.22, 29.77], [4.52, 1.83, 29.65], [4.03, 5.46, 7.35], [2.48, 3.71, 6.92], [4.93, 0.76, 8.0], [1.05, 2.55, 7.89], [0.54, 6.64, 7.81], [3.54, 8.23, 8.69], [2.99, 13.25, 7.99], [0.11, 10.48, 8.84], [1.39, 14.71, 8.88], [2.69, 16.4, 9.81], [4.09, 12.1, 9.72], [5.5, 13.81, 10.6], [1.4, 9.53, 10.6], [2.75, 11.25, 11.46], [4.1, 15.55, 11.48], [5.49, 8.65, 12.33], [1.41, 12.98, 12.33], [2.75, 14.7, 13.21], [4.08, 10.38, 13.19], [0.0, 12.11, 14.06], [1.4, 16.43, 14.06], [2.75, 9.51, 14.92], [4.09, 13.84, 14.92], [0.0, 15.57, 15.79], [1.4, 11.24, 15.79], [2.75, 12.97, 16.65], [4.09, 8.65, 16.65], [0.0, 10.38, 17.52], [1.4, 14.7, 17.52], [2.75, 16.43, 18.38], [4.09, 12.11, 18.38], [0.0, 13.84, 19.25], [1.4, 9.51, 19.25], [2.75, 11.24, 20.11], [4.09, 15.57, 20.11], [0.0, 8.65, 20.98], [1.4, 12.97, 20.98], [2.75, 14.7, 21.84], [4.09, 10.38, 21.84], [0.0, 12.11, 22.71], [1.4, 16.43, 22.71], [2.75, 9.51, 23.57], [4.09, 13.84, 23.57], [0.0, 15.57, 24.44], [1.4, 11.24, 24.44], [2.78, 12.91, 25.39], [4.06, 8.58, 25.31], [5.47, 10.33, 26.07], [1.41, 14.7, 26.08], [2.7, 16.42, 26.99], [4.19, 11.97, 27.19], [5.45, 13.9, 27.76], [1.47, 9.59, 27.69], [1.75, 11.06, 29.49], [3.74, 15.3, 28.78], [0.35, 8.43, 29.4], [1.54, 14.08, 29.54], [4.33, 11.32, 29.51], [4.03, 14.11, 7.35], [2.48, 12.36, 6.92], [4.93, 9.41, 8.0], [1.05, 11.2, 7.89], [0.54, 15.29, 7.81], [3.54, 16.88, 8.69], [0.61, 6.89, 41.08], [0.77, 5.26, 40.2], [0.94, 3.63, 39.2], [0.93, 3.63, 37.23], [0.92, 3.64, 35.24], [0.66, 6.95, 34.28], [0.82, 5.33, 33.31], [0.35, 5.56, 31.24], [4.93, 4.42, 41.08], [5.09, 2.79, 40.2], [5.26, 1.16, 39.2], [5.24, 1.16, 37.23], [5.26, 1.16, 35.25], [4.99, 4.48, 34.27], [5.21, 2.85, 33.34], [0.06, 2.89, 31.28], [0.22, 11.83, 41.08], [0.38, 10.2, 40.2], [0.55, 8.58, 39.2], [0.53, 8.57, 37.23], [0.5, 8.57, 35.24], [0.3, 11.89, 34.29], [0.44, 10.26, 33.32], [0.29, 10.29, 31.16], [4.54, 9.36, 41.08], [4.7, 7.73, 40.2], [4.87, 6.11, 39.2], [4.85, 6.1, 37.23], [4.81, 6.1, 35.24], [4.6, 9.41, 34.29], [4.73, 7.8, 33.32], [4.46, 7.85, 31.23], [3.36, 6.89, 41.08], [3.52, 5.26, 40.2], [3.69, 3.63, 39.2], [3.67, 3.63, 37.23], [3.65, 3.63, 35.23], [3.41, 6.94, 34.27], [3.57, 5.32, 33.27], [3.12, 5.44, 30.96], [2.18, 4.42, 41.08], [2.34, 2.79, 40.2], [2.51, 1.16, 39.2], [2.5, 1.16, 37.23], [2.51, 1.15, 35.24], [2.25, 4.47, 34.24], [2.47, 2.84, 33.27], [2.77, 2.72, 31.1], [5.32, 16.78, 41.08], [5.48, 15.14, 40.2], [0.16, 13.52, 39.2], [0.14, 13.51, 37.23], [0.15, 13.52, 35.25], [5.44, 16.83, 34.29], [0.09, 15.2, 33.34], [0.31, 15.16, 31.21], [4.15, 14.3, 41.08], [4.3, 12.67, 40.2], [4.47, 11.05, 39.2], [4.46, 11.04, 37.23], [4.45, 11.04, 35.25], [4.24, 14.36, 34.29], [4.4, 12.75, 33.36], [4.44, 12.75, 31.23], [2.97, 11.83, 41.08], [3.13, 10.2, 40.2], [3.3, 8.58, 39.2], [3.28, 8.57, 37.23], [3.25, 8.56, 35.24], [3.05, 11.88, 34.29], [3.2, 10.24, 33.33], [3.09, 10.28, 31.21], [1.79, 9.36, 41.08], [1.95, 7.73, 40.2], [2.12, 6.11, 39.2], [2.1, 6.1, 37.23], [2.07, 6.09, 35.23], [1.85, 9.41, 34.28], [2.01, 7.79, 33.32], [1.78, 7.86, 31.17], [3.75, 1.95, 41.08], [3.91, 0.32, 40.2], [4.08, 15.99, 39.2], [4.07, 15.98, 37.23], [4.08, 15.99, 35.25], [3.85, 2.0, 34.29], [4.02, 0.36, 33.36], [4.26, 0.31, 31.31], [2.58, 16.78, 41.08], [2.73, 15.14, 40.2], [2.9, 13.52, 39.2], [2.89, 13.51, 37.23], [2.89, 13.51, 35.24], [2.68, 16.82, 34.29], [2.86, 15.2, 33.28], [3.06, 15.16, 31.05], [1.4, 14.3, 41.08], [1.56, 12.67, 40.2], [1.73, 11.05, 39.2], [1.71, 11.04, 37.23], [1.7, 11.03, 35.24], [1.5, 14.36, 34.28], [1.65, 12.72, 33.34], [1.7, 12.65, 31.24], [1.01, 1.95, 41.08], [1.16, 0.32, 40.2], [1.33, 15.99, 39.2], [1.32, 15.98, 37.23], [1.33, 15.97, 35.24], [1.12, 2.0, 34.28], [1.3, 0.37, 33.34], [1.51, 0.32, 31.2]], "relaxed_positions_A": [[2.99, 4.6, 7.99], [0.11, 1.83, 8.84], [1.39, 6.06, 8.88], [2.69, 7.75, 9.81], [4.09, 3.45, 9.72], [5.5, 5.16, 10.6], [1.4, 0.88, 10.6], [2.75, 2.6, 11.46], [4.1, 6.9, 11.48], [5.49, 0.0, 12.33], [1.41, 4.33, 12.33], [2.75, 6.05, 13.21], [4.08, 1.73, 13.19], [0.0, 3.46, 14.06], [1.4, 7.78, 14.06], [2.75, 0.86, 14.92], [4.09, 5.19, 14.92], [0.0, 6.92, 15.79], [1.4, 2.59, 15.79], [2.75, 4.32, 16.65], [4.09, 0.0, 16.65], [0.0, 1.73, 17.52], [1.4, 6.05, 17.52], [2.75, 7.78, 18.38], [4.09, 3.46, 18.38], [0.0, 5.19, 19.25], [1.4, 0.86, 19.25], [2.75, 2.59, 20.11], [4.09, 6.92, 20.11], [0.0, 0.0, 20.98], [1.4, 4.32, 20.98], [2.75, 6.05, 21.84], [4.09, 1.73, 21.84], [0.0, 3.46, 22.71], [1.4, 7.78, 22.71], [2.75, 0.86, 23.57], [4.09, 5.19, 23.57], [0.0, 6.92, 24.44], [1.4, 2.59, 24.44], [2.7, 4.38, 25.32], [4.09, 17.3, 25.31], [5.44, 1.78, 26.13], [1.35, 6.1, 26.28], [2.83, 7.75, 27.16], [4.09, 3.54, 27.03], [5.42, 5.28, 28.13], [1.28, 0.81, 27.85], [2.64, 2.57, 28.63], [3.73, 6.8, 29.21], [0.07, 16.75, 29.45], [1.41, 4.19, 29.8], [4.6, 1.81, 29.67], [4.03, 5.46, 7.35], [2.48, 3.71, 6.92], [4.93, 0.76, 8.0], [1.05, 2.55, 7.89], [0.54, 6.64, 7.81], [3.54, 8.23, 8.69], [2.99, 13.25, 7.99], [0.11, 10.48, 8.84], [1.39, 14.71, 8.88], [2.69, 16.4, 9.81], [4.09, 12.1, 9.72], [5.5, 13.81, 10.6], [1.4, 9.53, 10.6], [2.75, 11.25, 11.46], [4.1, 15.55, 11.48], [5.49, 8.65, 12.33], [1.41, 12.98, 12.33], [2.75, 14.7, 13.21], [4.08, 10.38, 13.19], [0.0, 12.11, 14.06], [1.4, 16.43, 14.06], [2.75, 9.51, 14.92], [4.09, 13.84, 14.92], [0.0, 15.57, 15.79], [1.4, 11.24, 15.79], [2.75, 12.97, 16.65], [4.09, 8.65, 16.65], [0.0, 10.38, 17.52], [1.4, 14.7, 17.52], [2.75, 16.43, 18.38], [4.09, 12.11, 18.38], [0.0, 13.84, 19.25], [1.4, 9.51, 19.25], [2.75, 11.24, 20.11], [4.09, 15.57, 20.11], [0.0, 8.65, 20.98], [1.4, 12.97, 20.98], [2.75, 14.7, 21.84], [4.09, 10.38, 21.84], [0.0, 12.11, 22.71], [1.4, 16.43, 22.71], [2.75, 9.51, 23.57], [4.09, 13.84, 23.57], [0.0, 15.57, 24.44], [1.4, 11.24, 24.44], [2.77, 12.93, 25.39], [4.06, 8.58, 25.31], [5.44, 10.35, 26.04], [1.39, 14.71, 26.09], [2.68, 16.43, 27.0], [4.16, 11.98, 27.17], [5.44, 13.89, 27.78], [1.42, 9.56, 27.66], [1.77, 11.03, 29.49], [3.7, 15.26, 28.77], [0.37, 8.4, 29.42], [1.58, 14.09, 29.54], [4.31, 11.34, 29.51], [4.03, 14.11, 7.35], [2.48, 12.36, 6.92], [4.93, 9.41, 8.0], [1.05, 11.2, 7.89], [0.54, 15.29, 7.81], [3.54, 16.88, 8.69], [0.64, 6.9, 41.12], [0.8, 5.27, 40.24], [0.97, 3.65, 39.24], [0.95, 3.64, 37.27], [0.93, 3.65, 35.28], [0.69, 6.95, 34.3], [0.84, 5.33, 33.33], [0.31, 5.55, 31.24], [4.96, 4.43, 41.12], [5.12, 2.8, 40.24], [5.28, 1.18, 39.24], [5.27, 1.17, 37.27], [5.28, 1.17, 35.29], [5.01, 4.49, 34.3], [5.22, 2.85, 33.37], [0.11, 2.87, 31.32], [0.25, 11.85, 41.12], [0.4, 10.22, 40.24], [0.57, 8.59, 39.24], [0.56, 8.58, 37.27], [0.52, 8.57, 35.28], [0.32, 11.89, 34.32], [0.46, 10.27, 33.34], [0.32, 10.27, 31.14], [4.56, 9.38, 41.12], [4.72, 7.74, 40.24], [4.89, 6.12, 39.24], [4.88, 6.11, 37.27], [4.84, 6.11, 35.27], [4.62, 9.42, 34.32], [4.76, 7.8, 33.33], [4.42, 7.85, 31.23], [3.39, 6.9, 41.12], [3.54, 5.27, 40.24], [3.71, 3.65, 39.24], [3.7, 3.64, 37.27], [3.67, 3.65, 35.27], [3.43, 6.95, 34.3], [3.59, 5.33, 33.28], [3.09, 5.43, 31.0], [2.21, 4.43, 41.12], [2.37, 2.8, 40.24], [2.54, 1.18, 39.24], [2.52, 1.17, 37.27], [2.53, 1.17, 35.29], [2.27, 4.48, 34.28], [2.48, 2.85, 33.3], [2.84, 2.7, 31.12], [5.35, 16.79, 41.12], [5.51, 15.16, 40.24], [0.18, 13.53, 39.24], [0.17, 13.53, 37.27], [0.17, 13.53, 35.29], [5.45, 16.84, 34.33], [0.11, 15.2, 33.36], [0.38, 15.14, 31.25], [4.17, 14.32, 41.12], [4.33, 12.69, 40.24], [4.5, 11.06, 39.24], [4.48, 11.06, 37.27], [4.47, 11.05, 35.29], [4.26, 14.37, 34.32], [4.42, 12.76, 33.38], [4.47, 12.72, 31.25], [2.99, 11.85, 41.12], [3.15, 10.22, 40.24], [3.32, 8.59, 39.24], [3.31, 8.58, 37.27], [3.27, 8.57, 35.28], [3.07, 11.89, 34.32], [3.21, 10.25, 33.35], [3.11, 10.29, 31.24], [1.82, 9.38, 41.12], [1.97, 7.74, 40.24], [2.14, 6.12, 39.24], [2.13, 6.11, 37.27], [2.09, 6.1, 35.27], [1.87, 9.41, 34.31], [2.03, 7.79, 33.34], [1.73, 7.85, 31.21], [3.78, 1.96, 41.12], [3.94, 0.33, 40.24], [4.11, 16.0, 39.24], [4.09, 16.0, 37.27], [4.1, 15.99, 35.29], [3.87, 2.02, 34.33], [4.04, 0.38, 33.39], [4.33, 0.3, 31.36], [2.6, 16.79, 41.12], [2.76, 15.16, 40.24], [2.93, 13.53, 39.24], [2.91, 13.53, 37.27], [2.91, 13.52, 35.29], [2.69, 16.83, 34.32], [2.87, 15.21, 33.31], [3.12, 15.19, 31.08], [1.42, 14.32, 41.12], [1.58, 12.69, 40.24], [1.75, 11.06, 39.24], [1.74, 11.06, 37.27], [1.72, 11.04, 35.28], [1.52, 14.36, 34.31], [1.67, 12.73, 33.36], [1.73, 12.66, 31.25], [1.03, 1.96, 41.12], [1.19, 0.33, 40.24], [1.36, 16.0, 39.24], [1.34, 16.0, 37.27], [1.35, 15.99, 35.28], [1.13, 2.01, 34.32], [1.31, 0.39, 33.36], [1.56, 0.3, 31.19]], "largest_force_eV_per_A": 0.049}, "notes_on_the_results": {"warnings": ["Si₃Ge's bare levels, and so the dipole, are those of its partly filled plane, and may be far from a real surface's. So may the line-up, where the crystals hardly bond.", "The joined cell has rearranged, moving an atom of Si in Si₃Ge by 1.4 Å, and another search could end elsewhere.", "Alone, the slab of Si₃Ge has rearranged, moving an atom of Si by 2.5 Å. Its bare levels are that slab's, and the work is measured against it."]}, "run_times": ["structure search with the learned potential PET-MAD and D3 (228 atoms): 1,112 s on 16 vCPUs (AMD EPYC).", "r²SCAN+rVV10 potentials and edges of a bulk crystal in our DFT code (4 atoms): 4 s on 16 vCPUs (AMD EPYC).", "HSE06 band edges of a bulk crystal in our DFT code (4 atoms): 7 s on 16 vCPUs (AMD EPYC).", "r²SCAN+rVV10 relaxation of a slab in our DFT code, 5 runs (112 to 228 atoms): 306 to 2,531 s each on 16 vCPUs (Intel Xeon).", "r²SCAN+rVV10 single point of a slab in our DFT code, 2 runs (228 atoms): 290 to 425 s each on 60 vCPUs (Intel Xeon).", "r²SCAN+rVV10 single point of a slab in our DFT code, 3 runs (112 to 116 atoms): 149 to 257 s each on 16 vCPUs (Intel Xeon)."]}